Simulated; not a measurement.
{"material": "amorphous Si₆₁Al₃₉ oxynitride with 23% N", "family": "silicate, aluminate and oxynitride glasses", "design": {"Al": 39, "Mg": 0, "Sr": 0, "La": 0, "Y": 0, "Sc": 0, "Ta": 0, "Ti": 0, "nitrogen": 23}, "nominal_atomic_percent": {"Si": 23.29, "Al": 14.89, "O": 47.6, "N": 14.22}, "method": "One small cell of this glass, which a learned potential quenched from the melt. r²SCAN in the DFT code relaxed the atoms without spin, in a cell whose volume the potential had set, and HSE06 was run on the result. A gap lies between a cell's highest filled and lowest empty levels at Γ, so tail and defect states count. The formation energy is from the elements' crystals and O₂ and N₂ molecules, with no correction. The quench is many orders of magnitude faster than any real melt's, and the glass has no hydrogen or pores, so a deposited film may be denser or lighter. This composition may crystallise, unmix or lose nitrogen when it is really melted.", "check_against_measurements": "None of these values has been checked against measurements.", "atoms_in_the_cell": {"Al": 12, "N": 12, "O": 38, "Si": 19}, "shows_crystalline_order": false, "formation_energy_ev_per_atom": -2.455, "r2scan_gap_ev": 4.086, "hse06_gap_ev": 5.057, "relaxation": {"converged": true, "steps": 7, "energy_change_ev": -0.098, "largest_force_left_ev_per_angstrom": 0.022}, "structure_from_the_learned_potential": {"cubic_cell_side_angstrom": 10.077, "positions_angstrom": {"Al": [[8.095, 1.128, 2.258], [5.693, 5.498, 5.268], [4.269, 3.593, 3.317], [3.05, 8.269, 8.617], [8.815, 4.06, 9.208], [5.385, 0.402, 8.42], [1.01, 5.151, 6.273], [3.588, 5.962, 10.022], [7.603, 7.342, 2.18], [7.511, 1.76, 9.405], [4.776, 6.769, 2.593], [6.411, 8.593, 4.781]], "N": [[5.959, 8.196, 2.891], [9.064, 7.381, 3.415], [1.873, 9.046, 7.358], [4.257, 5.476, 3.952], [5.277, 3.571, 1.646], [9.113, 0.229, 3.486], [9.699, 5.625, 9.358], [9.6, 8.655, 8.649], [8.441, 2.252, 5.227], [8.475, 2.647, 8.156], [0.727, 5.99, 1.854], [1.341, 5.841, 4.553]], "O": [[0.898, 8.955, 4.762], [9.323, 4.565, 3.85], [0.695, 1.034, 8.922], [3.412, 2.102, 0.285], [2.858, 2.731, 2.768], [3.181, 7.746, 5.306], [2.387, 7.565, 0.165], [4.836, 6.373, 0.972], [6.469, 0.636, 1.958], [7.779, 2.935, 2.658], [2.948, 7.289, 2.767], [1.309, 1.18, 1.401], [7.893, 8.353, 0.78], [5.326, 10.072, 4.344], [9.982, 6.399, 6.875], [7.647, 9.527, 5.576], [4.416, 4.301, 9.133], [7.699, 7.217, 8.445], [3.832, 0.218, 2.16], [4.319, 9.318, 8.994], [2.274, 4.868, 0.098], [2.559, 4.793, 6.997], [6.799, 4.387, 4.558], [8.816, 1.282, 0.616], [4.639, 2.503, 4.666], [0.157, 3.391, 0.303], [6.145, 7.113, 5.483], [0.897, 8.741, 2.116], [5.718, 1.952, 9.372], [5.144, 0.91, 6.791], [7.139, 10.043, 8.881], [5.219, 4.833, 6.769], [3.757, 6.597, 8.346], [0.321, 3.567, 6.512], [7.272, 5.597, 2.023], [2.995, 0.38, 5.304], [7.494, 3.625, 0.204], [9.787, 0.715, 6.575]], "Si": [[2.858, 6.472, 4.302], [4.482, 1.078, 5.353], [0.742, 5.04, 0.426], [6.889, 4.08, 1.653], [9.283, 2.466, 6.727], [4.718, 3.033, 0.102], [7.966, 8.634, 9.279], [8.102, 3.582, 4.202], [0.471, 9.846, 7.891], [3.964, 5.066, 7.67], [0.319, 1.707, 0.267], [9.351, 6.912, 8.253], [8.693, 0.554, 5.114], [5.338, 9.83, 2.655], [2.877, 1.527, 1.724], [9.997, 8.832, 3.442], [0.004, 5.955, 3.465], [2.241, 9.057, 5.687], [1.691, 7.434, 1.646]]}}, "structure_relaxed_by_dft": {"cubic_cell_side_angstrom": 10.077, "positions_angstrom": {"Al": [[8.111, 1.118, 2.264], [5.693, 5.514, 5.286], [4.268, 3.596, 3.329], [3.049, 8.273, 8.638], [8.822, 4.052, 9.199], [5.353, 0.398, 8.421], [0.993, 5.175, 6.264], [3.61, 5.947, 10.019], [7.613, 7.334, 2.159], [7.502, 1.76, 9.401], [4.775, 6.77, 2.588], [6.461, 8.564, 4.792]], "N": [[5.979, 8.179, 2.896], [9.038, 7.374, 3.436], [1.883, 9.048, 7.357], [4.27, 5.487, 3.954], [5.281, 3.566, 1.647], [9.104, 0.218, 3.507], [9.685, 5.626, 9.344], [9.583, 8.659, 8.637], [8.414, 2.255, 5.246], [8.477, 2.635, 8.153], [0.703, 6.001, 1.842], [1.324, 5.853, 4.542]], "O": [[0.883, 8.934, 4.777], [9.313, 4.557, 3.849], [0.714, 1.034, 8.92], [3.417, 2.106, 0.284], [2.846, 2.757, 2.764], [3.17, 7.72, 5.316], [2.368, 7.567, 0.168], [4.846, 6.387, 0.966], [6.484, 0.642, 1.963], [7.776, 2.921, 2.669], [2.94, 7.278, 2.757], [1.331, 1.185, 1.394], [7.902, 8.353, 0.772], [5.381, 10.061, 4.352], [9.964, 6.425, 6.863], [7.678, 9.517, 5.619], [4.399, 4.316, 9.133], [7.684, 7.222, 8.447], [3.865, 0.251, 2.176], [4.305, 9.326, 9.048], [2.267, 4.886, 0.086], [2.564, 4.847, 6.959], [6.797, 4.405, 4.547], [8.833, 1.27, 0.62], [4.65, 2.48, 4.646], [0.169, 3.39, 0.29], [6.144, 7.122, 5.552], [0.878, 8.735, 2.13], [5.709, 1.96, 9.353], [5.123, 0.888, 6.791], [7.12, 10.043, 8.886], [5.221, 4.811, 6.77], [3.768, 6.604, 8.353], [0.295, 3.596, 6.508], [7.292, 5.581, 1.999], [3.016, 0.345, 5.266], [7.499, 3.599, 0.203], [9.791, 0.735, 6.575]], "Si": [[2.848, 6.463, 4.292], [4.494, 1.056, 5.334], [0.738, 5.053, 0.41], [6.892, 4.073, 1.642], [9.289, 2.476, 6.726], [4.718, 3.045, 0.095], [7.952, 8.636, 9.273], [8.087, 3.575, 4.204], [0.476, 9.831, 7.897], [3.965, 5.084, 7.652], [0.335, 1.713, 0.262], [9.326, 6.919, 8.234], [8.691, 0.562, 5.135], [5.36, 9.822, 2.666], [2.897, 1.549, 1.733], [9.981, 8.813, 3.458], [10.067, 5.946, 3.46], [2.243, 9.042, 5.677], [1.679, 7.434, 1.638]]}}, "run_times": ["a learned potential's quench at 7 K/ps in LAMMPS, 4 melts to a run, 4 runs (398 to 401 atoms): 4,077 to 4,146 s each on 4 vCPUs (AMD EPYC).", "a learned potential's quench of 6 small cells in LAMMPS (81 atoms): 240 s on 4 vCPUs (AMD EPYC).", "r²SCAN relaxation, 6 runs (79 to 81 atoms): 19 to 56 s each on 16 vCPUs (AMD EPYC, Intel Xeon).", "r²SCAN single point, 6 runs (79 to 81 atoms): 8 to 24 s each on 16 vCPUs (AMD EPYC, Intel Xeon).", "HSE06 single point, 6 runs (79 to 81 atoms): 10 to 20 s each on 16 vCPUs (AMD EPYC, Intel Xeon)."]}